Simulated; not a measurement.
{"property": "migration barrier, by several methods", "host": "InP", "host_structure": "zinc-blende", "defect": "interstitial N", "charge": 0, "unpaired_electrons": 1, "definition": "The highest point of the lowest path that was found on which the guest can travel without end in at least one direction, counted from the defect's lowest form (a form is a relaxed local minimum), at a fixed charge and spin. As for diffusion in equilibrium, the path needn't pass through that form, though a guest that starts there has to get out of it first. The guest may take a host atom's site while that atom stays beside it (within 3.3 Å for the lowest form, unless the path has a lower one, and about 4.7 Å on the way, or 0.3 Å more in the larger cell). It leaves out the energy to form the defect, and any trapping at others. That path is r²SCAN's, for travel in all three dimensions. A rough first look in r²SCAN tried the charges +3, +1, 0 and −1. This one was taken as the lowest of those over part of the gap. It needn't be the stable one at a given Fermi level.", "in_every_method": "The structures are r²SCAN's, in fixed supercells on the host's r²SCAN lattice, and the other methods' values are at those. A method shares the doubts of those that it builds on. There is no zero-point, thermal or spin–orbit term, and the two functionals have no added dispersion term. The number of unpaired electrons is held.", "check_against_measurements": "The measured barriers were of guests and vacancies, mostly in silicon, all under 2.1 eV, and none of a halogen. RPA+ and CCSD(T) came no nearer than r²SCAN. The search can miss a lower form or path, which no later method would mend, and a measured barrier can include trapping or be along a harder direction.", "methods": [{"method": "r²SCAN", "program": "dft", "how": "Plane-wave PAW DFT, on the host's r²SCAN lattice, with the supercell fixed and all atoms free. Forms were relaxed from many starts and joined by climbing-image elastic bands, in r²SCAN at 420 eV, in 64 sites with 2×2×2 k-points. The search then went on from its low forms and hops in 216 sites with one mean-value k-point. In all it took 86 relaxations and 59 bands in r²SCAN. r²SCAN's barrier is from single points on the deciding structures, at 520 eV with 2×2×2 k-points. Those runs were made earlier, and aren't among the times below.", "known_error": "It missed 20 measured barriers in covalent semiconductors by 0.11 eV on average (at worst 0.75 too low).", "doubts": ["Some of these results are doubtful; see the notes after them."], "barrier_eV": 1.39, "notes_on_the_results": {"doubts": ["In r²SCAN, at the highest saddle, a mostly filled level lies 0.20 eV above the host's conduction edge, so with that method's gap the defect may not hold this charge there."]}}, {"method": "HSE06", "program": "dft", "how": "r²SCAN's value, plus the change from r²SCAN to HSE06 in self-consistent single points, in 64 sites at 520 eV with 2×2×2 k-points.", "known_error": "It missed 20 measured barriers in covalent semiconductors by 0.14 eV on average (at worst 0.76 too low).", "barrier_eV": 1.44}, {"method": "RPA+ on r²SCAN's orbitals", "program": "dft", "how": "r²SCAN's value, plus the change from r²SCAN to exact exchange with random-phase correlation and a local short-range correction, evaluated once on r²SCAN's orbitals. That is for the whole cell of 64 sites at 500 eV, without the cores' correlation, at the one k-point (½, ½, 0).", "known_error": "It missed 19 measured barriers in covalent semiconductors by 0.11 eV on average (at worst 0.78 too low). Another k-point moved its change by up to 0.24 eV in a test with a small gap, and by 0.03 or less in four others.", "doubts": ["Some of these results are doubtful; see the notes after them."], "barrier_eV": 1.43, "each_run_with_its_scf": ["29.1 minutes on 32 vCPUs, with 26 GiB", "28.6 minutes on 32 vCPUs, with 26 GiB"], "notes_on_the_results": {"doubts": ["The program warned of lost_moment, as given below."]}}, {"method": "RPA+ on HSE06's orbitals", "program": "dft", "how": "HSE06's value, plus the change from HSE06 to exact exchange with random-phase correlation and a local short-range correction, evaluated once on HSE06's orbitals. That is for the whole cell of 64 sites at 500 eV, without the cores' correlation, at the one k-point (½, ½, 0).", "known_error": "It missed 20 measured barriers in covalent semiconductors by 0.11 eV on average (at worst 0.77 too low). Other k-points moved its change by up to 0.05 eV in five hops in Si and Ge.", "doubts": ["Some of these results are doubtful; see the notes after them."], "barrier_eV": 1.44, "each_run_with_its_scf": ["39.2 minutes on 32 vCPUs, with 39 GiB", "41.1 minutes on 32 vCPUs, with 39 GiB"], "notes_on_the_results": {"doubts": ["The program warned of gap_may_close and lost_moment, as given below."]}}, {"method": "CCSD(T) embedded in RPA+", "program": "dft", "how": "The value in RPA+ on HSE06's orbitals, plus the change when coupled cluster with singles, doubles and perturbative triples replaces it for 41 electrons on and around 1 N, 2 P and 2 In, in the same cell and at the same k-point. It keeps about 8 to 11 virtual natural orbitals for each occupied one, with an MP2 correction for more. The rest of the crystal stays in RPA+.", "known_error": "It missed 20 measured barriers in covalent semiconductors by 0.11 eV on average (at worst 0.73 too low). A larger region or more virtual orbitals moved it by up to 0.03 eV in five simple closed-shell hops.", "doubts": ["Some of these results are doubtful; see the notes after them."], "barrier_eV": 1.31, "each_run_with_its_scf_and_rpa": ["89.9 minutes on 60 vCPUs, with 53 GiB", "115.8 minutes on 60 vCPUs, with 53 GiB"], "notes_on_the_results": {"doubts": ["The region's orbitals weren't clearly set apart from the rest in both structures, so the two regions may not be alike.", "The program warned of gap_may_close and lost_moment, as given below."]}}], "warnings_in_those_runs": {"lost_moment": "An atom or the cell lost its initial magnetic moment.", "gap_may_close": "In an SCF for embedding: The band gap may be spurious or overestimated because this calculation uses exact exchange with too few k-points.", "correlation_precision": "With these settings, the correlated method runs partly below double precision."}, "structures": {"about": "r²SCAN's places in the smaller cell, in Å, of the atoms near the change, at the minimum and then at the saddle, where like atoms are paired by nearness. The saddle needn't lie beside the minimum, so the arrows needn't show a single hop, and an atom's periodic image may be nearer to the guest than the place that is shown. A star marks CCSD(T)'s region.", "unit_cell_ang": [[5.907, 0.0, 0.0], [0.0, 5.907, 0.0], [0.0, 0.0, 5.907]], "supercell_ang": [[0.0, 0.0, 11.814], [11.814, 0.0, 0.0], [0.0, 11.814, 0.0]], "atoms": ["N* 0.00 0.00 0.00 → 0.43 0.34 1.43", "P* -1.62 0.01 0.00 → -0.77 -0.16 0.28", "In* 0.69 1.44 1.42 → 0.41 2.42 1.46", "P* 1.97 -0.04 3.01 → 1.58 -0.16 2.64", "In* 0.68 -1.43 -1.45 → 0.43 -1.52 -1.50", "P -1.01 2.85 2.83 → -1.22 3.22 3.09", "P 1.97 3.02 -0.06 → 2.04 3.23 -0.17", "In -2.73 1.59 -1.60 → -2.37 1.37 -1.31", "In -2.74 -1.59 1.58 → -2.55 -1.52 1.49"]}, "run_times": ["r²SCAN single point, in the DFT code, 2 runs (65 atoms): 44 to 47 s each on 16 vCPUs (AMD EPYC).", "HSE06 single point, in the DFT code, 2 runs (65 atoms): 285 to 480 s each on 16 vCPUs (AMD EPYC).", "RPA+ single point on r²SCAN's orbitals, in the DFT code, 2 runs (65 atoms): 1,718 to 1,744 s each on 32 vCPUs (AMD EPYC).", "RPA+ single point on HSE06's orbitals, in the DFT code, 2 runs (65 atoms): 2,357 to 2,467 s each on 32 vCPUs (AMD EPYC).", "CCSD(T) within RPA+ single point on HSE06's orbitals, in the DFT code, with no result, 3 runs (65 atoms): 3,169 to 3,495 s each on 32 vCPUs (AMD EPYC).", "CCSD(T) within RPA+ single point on HSE06's orbitals, in the DFT code, 3 runs (65 atoms): 5,397 to 6,947 s each on 60 vCPUs (Intel Xeon)."]}